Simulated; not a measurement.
{"series": "Adsorption of butyl compounds, BuX, on amorphous SiO₂ with 4.1 Si–CH₃ per nm²", "what_changes": "the head group X", "about": "These values are gathered from the members' own records, and the series may have further members that aren't given here. A pair of members is compared in the methods that have both. The methods disagree on it if two put it in opposite orders, each by more than any stated margin, and it's otherwise too close to tell if one is within that margin. Signs are counted likewise. A percentage is null where the mean size is within the margin. Agreement between methods doesn't show that they're right.", "quantities": [{"quantity": "adsorption energy, in eV", "methods_and_checks": ["Plane-wave PAW DFT, with one adsorbate in a periodic slab's cell. A learned potential proposed the poses, r²SCAN+rVV10 relaxed the best, and the other functionals took its lowest structure, which they relaxed again on metals and left as it was elsewhere, so another form may be lower in them. Each value is for the lowest structure found in which the adsorbate stays whole, counted from the clean slab and the free adsorbate, and is negative for binding. A member that reacted in every start, or in effect in its lowest structure, is missing. Reactions weren't searched for and no barrier was calculated, so a member with no remark on a lower product may be only metastable too. Members can also differ in their cell, as each one's coverage shows, and unlike surfaces in their slab's thickness and in how fully they're ended."], "members": [{"member": "BuNH2", "note": "0.7 per nm²; no bond to the surface, reaching below the outermost atoms; its class is unchecked against measurements", "r²SCAN+rVV10": -0.61, "rev-vdW-DF2": -0.58, "RPBE-D3": -0.64, "HSE06-D3": -0.68, "ωB97M-V": -0.67}, {"member": "BuOH", "note": "0.7 per nm²; no bond to the surface, reaching below the outermost atoms; its class is unchecked against measurements", "r²SCAN+rVV10": -0.6, "rev-vdW-DF2": -0.58, "RPBE-D3": -0.61, "HSE06-D3": -0.66, "ωB97M-V": -0.66}, {"member": "BuSH", "note": "0.7 per nm²; no bond to the surface, reaching below the outermost atoms; its class is unchecked against measurements", "r²SCAN+rVV10": -0.58, "rev-vdW-DF2": -0.57, "RPBE-D3": -0.61, "HSE06-D3": -0.72, "ωB97M-V": -0.66}, {"member": "BuPO3H2", "note": "0.7 per nm²; hydrogen-bonded, reaching below the outermost atoms; its class is unchecked against measurements", "r²SCAN+rVV10": -0.96, "rev-vdW-DF2": -0.89, "RPBE-D3": -0.93, "HSE06-D3": -1.06, "ωB97M-V": -1.0}], "agreement": {"margin": 0.05, "all methods": {"on_each_member's_sign": {"agree": 4, "disagree": 0}, "on_each_pair's_order": {"agree": 3, "disagree": 0, "too_close_to_tell": 3}}, "rev-vdW-DF2 against r²SCAN+rVV10": {"on_each_member's_sign": {"agree": 4, "disagree": 0}, "on_each_pair's_order": {"agree": 3, "disagree": 0, "too_close_to_tell": 3}, "mean_difference": 0.0325, "mean_absolute_difference_as_percent_of_the_mean_size": 4.7, "mean_absolute_difference_in_changes_between_members_as_percent_of_their_mean_size": 16.5}, "RPBE-D3 against r²SCAN+rVV10": {"on_each_member's_sign": {"agree": 4, "disagree": 0}, "on_each_pair's_order": {"agree": 3, "disagree": 0, "too_close_to_tell": 3}, "mean_difference": -0.01, "mean_absolute_difference_as_percent_of_the_mean_size": 3.6, "mean_absolute_difference_in_changes_between_members_as_percent_of_their_mean_size": 17.4}, "HSE06-D3 against r²SCAN+rVV10": {"on_each_member's_sign": {"agree": 4, "disagree": 0}, "on_each_pair's_order": {"agree": 3, "disagree": 0, "too_close_to_tell": 3}, "mean_difference": -0.0925, "mean_absolute_difference_as_percent_of_the_mean_size": 13.5, "mean_absolute_difference_in_changes_between_members_as_percent_of_their_mean_size": 23.5}, "ωB97M-V against r²SCAN+rVV10": {"on_each_member's_sign": {"agree": 4, "disagree": 0}, "on_each_pair's_order": {"agree": 3, "disagree": 0, "too_close_to_tell": 3}, "mean_difference": -0.06, "mean_absolute_difference_as_percent_of_the_mean_size": 8.7, "mean_absolute_difference_in_changes_between_members_as_percent_of_their_mean_size": 10.4}}}]}